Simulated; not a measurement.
{"series": "Adsorption of compounds of Al on a free monolayer of MoS₂, with one top S in 16 missing", "what_changes": "the ligands", "about": "These values are gathered from the members' own records, and the series may have further members that aren't given here. A pair of members is compared in the methods that have both. The methods disagree on it if two put it in opposite orders, each by more than any stated margin, and it's otherwise too close to tell if one is within that margin. Signs are counted likewise. A percentage is null where the mean size is within the margin. Agreement between methods doesn't show that they're right.", "quantities": [{"quantity": "adsorption energy, in eV", "methods_and_checks": ["Plane-wave PAW DFT, with one adsorbate in a periodic slab's cell. A learned potential proposed the poses, r²SCAN+rVV10 relaxed the best, and the other functionals took its lowest structure, which they relaxed again on metals and left as it was elsewhere, so another form may be lower in them. Each value is for the lowest structure found in which the adsorbate stays whole, counted from the clean slab and the free adsorbate, and is negative for binding. A member that reacted in every start, or in effect in its lowest structure, is missing. Reactions weren't searched for and no barrier was calculated, so a member with no remark on a lower product may be only metastable too. Members can also differ in their cell, as each one's coverage shows, and unlike surfaces in their slab's thickness and in how fully they're ended."], "members": [{"member": "AlCl3", "note": "0.7 per nm²; Al bonded to the surface's S at 2.50 Å; counted from the monomer, though its vapour can be largely dimers; its class is unchecked against measurements", "r²SCAN+rVV10": -0.86, "rev-vdW-DF2": -0.79, "RPBE-D3": -0.91, "HSE06-D3": -1.19, "ωB97M-V": -0.92}, {"member": "AlMe2Cl", "note": "0.7 per nm²; Al bonded to the surface's S at 2.63 Å; counted from the monomer, though its vapour can be largely dimers; its class is unchecked against measurements", "r²SCAN+rVV10": -0.71, "rev-vdW-DF2": -0.65, "RPBE-D3": -0.75, "HSE06-D3": -0.97, "ωB97M-V": -0.77}, {"member": "AlMe3", "note": "0.7 per nm²; Al partly bonded to the surface's S at 2.68 Å; counted from the monomer, though its vapour can be largely dimers; its class is unchecked against measurements", "r²SCAN+rVV10": -0.65, "rev-vdW-DF2": -0.6, "RPBE-D3": -0.7, "HSE06-D3": -0.89, "ωB97M-V": -0.72}, {"member": "AlMe2(OiPr)", "note": "0.7 per nm²; Al partly bonded to the surface's S at 2.69 Å; counted from the monomer, though its vapour can be largely dimers; its class is unchecked against measurements", "r²SCAN+rVV10": -0.77, "rev-vdW-DF2": -0.7, "RPBE-D3": -0.8, "HSE06-D3": -1.04, "ωB97M-V": -0.86}, {"member": "AlEt3", "note": "0.7 per nm²; Al partly bonded to the surface's S at 2.70 Å; counted from the monomer, though its vapour can be largely dimers; its class is unchecked against measurements", "r²SCAN+rVV10": -0.82, "rev-vdW-DF2": -0.79, "RPBE-D3": -0.92, "HSE06-D3": -1.15, "ωB97M-V": -0.93}], "agreement": {"margin": 0.05, "all methods": {"on_each_member's_sign": {"agree": 5, "disagree": 0}, "on_each_pair's_order": {"agree": 6, "disagree": 0, "too_close_to_tell": 4}}, "rev-vdW-DF2 against r²SCAN+rVV10": {"on_each_member's_sign": {"agree": 5, "disagree": 0}, "on_each_pair's_order": {"agree": 6, "disagree": 0, "too_close_to_tell": 4}, "mean_difference": 0.056, "mean_absolute_difference_as_percent_of_the_mean_size": 7.3, "mean_absolute_difference_in_changes_between_members_as_percent_of_their_mean_size": 18.9}, "RPBE-D3 against r²SCAN+rVV10": {"on_each_member's_sign": {"agree": 5, "disagree": 0}, "on_each_pair's_order": {"agree": 6, "disagree": 0, "too_close_to_tell": 4}, "mean_difference": -0.054, "mean_absolute_difference_as_percent_of_the_mean_size": 7.1, "mean_absolute_difference_in_changes_between_members_as_percent_of_their_mean_size": 28.3}, "HSE06-D3 against r²SCAN+rVV10": {"on_each_member's_sign": {"agree": 5, "disagree": 0}, "on_each_pair's_order": {"agree": 8, "disagree": 0, "too_close_to_tell": 2}, "mean_difference": -0.286, "mean_absolute_difference_as_percent_of_the_mean_size": 37.5, "mean_absolute_difference_in_changes_between_members_as_percent_of_their_mean_size": 47.2}, "ωB97M-V against r²SCAN+rVV10": {"on_each_member's_sign": {"agree": 5, "disagree": 0}, "on_each_pair's_order": {"agree": 7, "disagree": 0, "too_close_to_tell": 3}, "mean_difference": -0.078, "mean_absolute_difference_as_percent_of_the_mean_size": 10.2, "mean_absolute_difference_in_changes_between_members_as_percent_of_their_mean_size": 24.5}}}]}